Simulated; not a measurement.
{"material": "Fm-3m Ca(110) on Cm ScAl₃N₄(010) [wurtzite (11-20)]", "family": "metals on semiconductors and insulators", "design": {"substrate": "ScAl3N4", "film": "Ca", "fit": 1}, "method": "One abrupt interface between two stoichiometric slabs in vacuum, at 0 K, with the film strained to the substrate. Indices are on the axes of each space group's standard setting. Each crystal was relaxed beforehand in r²SCAN+rVV10 in VASP. The learned potential PET-MAD ranked its faces and endings, and with D3 chose the arrangement, and but for magnetic metals and some other magnets set the film's thinning and inner displacements and each slab's far face, which DFT holds as they are. r²SCAN+rVV10 in our DFT code (PAW, 480 eV, dipole correction) relaxed up to 6 Å on each side of the interface, and the same atoms of each slab alone, for up to three pairs of endings. The values are those of the pair with the highest work of separation less the cost of its two cuts, which is the potential's less what the bare slabs gain in DFT. Band edges are those of the unstrained bulk crystals in HSE06, plus any spin–orbit shift from r²SCAN in VASP, lined up by the atoms' potentials in each slab's middle, and followed to the interface along any field there.", "check_against_measurements": {"summary": "The barriers were compared with published measurements on 249 pairs, whatever face was measured and with a pair's two barriers related by its measured gap, and were 0.45 eV off for electrons and 0.53 for holes (root mean square), with the largest misses on wide gaps. Their differences between two substrates under one metal beat predicting none, though for electrons only narrowly without the gaps of over 5 eV, but those between two metals on one substrate didn't: they were 0.44 eV off against 0.38, though 70% of those measured at 0.2 eV or more had the right sign. The works were compared with those of 62 pairs, mostly from liquid drops on ceramics or glass and then raised by 28% (the median by which the solid metals' calculated surface energies exceed their liquids' measured surface tensions), and were 0.76 J/m² too high on average, most of all on nitrides, SiC and diamond, and their differences were worse than predicting none (1.04 against 0.54 J/m²). The dipole is unchecked. Where two metals' barriers were calculated to differ by 0.65 eV or more, the measured difference was typically a third of that, so a ranking of metals is the calculation's, and may not hold in real contacts. The 25 electron barriers that were calculated at 0.6 eV or less, with 1.5 eV or more for holes, were 0.5 eV too low on average. About a fifth of the library was added after this comparison: most of its magnets, ordered alloys and semimetals, every crystal of over 24 atoms, and those with Pr, Nd or a noble gas. Eleven electron barriers with those metals, seven of them Cr's, were then 0.77 eV off, or 0.43 without Cr on BN, which was 2.2 eV too low. Three more were stopped unfinished.", "properties": {"electron barrier": {"bar": "missed, with an error in a change of substrate of 0.63 eV, against a bar of 0.40 and 1.31 for predicting no change", "least_change_taken_as_resolved": "0.65 eV"}, "hole barrier": {"bar": "missed, with an error in a change of substrate of 0.80 eV, against a bar of 0.40 and 1.71 for predicting no change", "least_change_taken_as_resolved": "0.8 eV"}}, "failed": {"a barrier's change between two metals on one substrate": "an error of 0.44 eV, against a bar of 0.40 and 0.38 for predicting no change", "work of separation": "an error in a change of 1.04 J/m², against a bar of 0.45 and 0.54 for predicting no change"}}, "known_limit": "Against measurements of liquid metals on crystals with a gap, this method's works of separation did worse than predicting no change. They are those of ideal, clean faces, and can be many times the measured ones, above all on diamond, SiC and nitrides. Our DFT code often warns that a k-mesh, which is shifted off Γ, lacks the crystal's symmetry. For 107 bulk crystals with that warning, the HSE06 gaps were within 0.1 eV of VASP's. Its effect on the slabs is untested.", "warnings": ["ScAl₃N₄ is a small ordered cell, which stands for a crystal whose mixed atoms are usually disordered. Its gap and band edges may differ from a random one's by a few tenths of an eV.", "Nothing tests how far the two crystals would react in time, or whether this interface could be grown. Other faces, endings or oxygen contents can give very different values."], "caution": "Some of these results are doubtful; see the notes after them.", "substrate": {"formula": "ScAl3N4", "space_group": "Cm", "lattice_lengths_A": [11.554, 3.202, 5.592], "face": "(010)", "cells_in_the_ending": 1, "outer_planes_before_relaxing": "ScAl₃N₄, ScAl₃N₄ at 1.6 Å", "on_the_relaxed_bare_face": "each element's outermost atom lies at a depth of 0.0 Å for Sc, 0.1 Å for N and 0.4 Å for Al", "hse06_gap_eV": 5.04, "r2scan_rvv10_gap_without_spin_orbit_coupling_eV": 4.23, "spin_orbit_coupling_included": false, "bare_ionisation_energy_eV": 6.02, "bare_electron_affinity_eV": 0.98}, "film": {"formula": "Ca", "space_group": "Fm-3m", "lattice_lengths_A": [5.555, 5.555, 5.555], "face": "(110)", "cells_in_the_ending": 1, "outer_planes_before_relaxing": "Ca, Ca at 2.0 Å", "note": "The lattice lengths are the unstrained crystal's, and the bare levels the strained film's.", "bare_work_function_eV": 2.88}, "fit": "5 cells of Ca(110) on 2 of ScAl₃N₄(010), with [001] along [001], in 113.1 Å² and 222 atoms; the film is strained by +3.0% and +0.7% in the plane and −0.2% along its normal", "values": {"electron_barrier_eV": 2.03, "hole_barrier_eV": 3.01, "work_of_separation_J_per_m2": 1.49, "shortest_distance_across_A": 2.19, "interface_dipole_eV": -0.13}, "standard_errors": {}, "definitions": {"electron_barrier_eV": "The substrate's conduction edge less the Fermi level.", "hole_barrier_eV": "The Fermi level less the substrate's valence edge.", "work_of_separation_J_per_m2": "The energy to part the interface into two relaxed slabs, with the film still strained.", "shortest_distance_across_A": "The shortest distance between an atom of the substrate and one of the film.", "interface_dipole_eV": "How far joining raises the film's levels against the substrate's, from where a common vacuum level puts them."}, "search": ["the learned potential PET-MAD, with D3's dispersion, relaxed 32 placings, and has a work of separation of 1.50 J/m² for this one", "ScAl₃N₄ ends, before relaxing and in one cell of its face, in ScAl₃N₄, ScAl₃N₄ at 1.6 Å", "ScAl₃N₄'s indices are on its ordered cell's axes, and its (010) is the (11-20) face of its parent wurtzite"], "other_endings": [], "bonding": "shortest distance across 2.19 Å (Ca–N, the film's atom first); contacts within 1.17 times their covalent radii and 0.7 Å of both atoms' shortest: Ca–N 7.1 per nm² at 2.19–2.39 Å, Ca–Al 1.8 per nm² at 2.99–3.09 Å", "structure": {"cell_A": [[5.592, 0.0, 0.0], [0.001, 20.222, 0.0], [0.0, 0.0, 43.2]], "symbols": "Sc Al Al Al N N N N Sc Al Al Al N N N N Sc Al Al Al N N N N Sc Al Al Al N N N N Sc Al Al Al N N N N Sc Al Al Al N N N N Sc Al Al Al N N N N Sc Al Al Al N N N N Sc Al Al Al N N N N Sc Al Al Al N N N N Sc Al Al Al N N N N Sc Al Al Al N N N N Sc Al Al Al N N N N Sc Al Al Al N N N N Sc Al Al Al N N N N Sc Al Al Al N N N N Sc Al Al Al N N N N Sc Al Al Al N N N N Sc Al Al Al N N N N Sc Al Al Al N N N N Sc Al Al Al N N N N Sc Al Al Al N N N N Sc Al Al Al N N N N Sc Al Al Al N N N N Ca Ca Ca Ca Ca Ca Ca Ca Ca Ca Ca Ca Ca Ca Ca Ca Ca Ca Ca Ca Ca Ca Ca Ca Ca Ca Ca Ca Ca Ca", "substrate_atoms": 192, "positions_from_the_learned_potential_A": [[2.72, 4.99, 7.03], [4.48, 2.71, 7.61], [3.01, 0.13, 7.48], [4.41, 7.66, 7.52], [4.64, 4.47, 7.32], [2.86, 1.93, 7.4], [4.55, 9.41, 7.11], [2.78, 6.93, 7.39], [0.03, 10.06, 8.71], [1.87, 7.6, 8.85], [5.57, 5.1, 8.81], [1.83, 2.55, 8.85], [2.0, 9.51, 8.85], [0.0, 7.06, 8.86], [1.73, 4.41, 8.73], [0.01, 2.03, 8.91], [2.77, 5.04, 10.39], [4.69, 2.62, 10.5], [2.84, 0.04, 10.45], [4.64, 7.6, 10.48], [4.78, 4.52, 10.45], [2.82, 2.01, 10.46], [4.58, 9.48, 10.39], [2.78, 7.12, 10.47], [0.0, 10.11, 12.04], [1.91, 7.68, 12.04], [0.04, 5.11, 12.04], [1.86, 2.54, 12.04], [2.0, 9.58, 12.04], [0.04, 7.07, 12.04], [1.76, 4.41, 12.04], [0.0, 2.08, 12.04], [2.8, 5.05, 13.64], [4.7, 2.63, 13.64], [2.83, 0.05, 13.64], [4.66, 7.6, 13.64], [4.79, 4.53, 13.64], [2.84, 2.01, 13.64], [4.55, 9.47, 13.64], [2.8, 7.13, 13.64], [0.0, 10.11, 15.24], [1.91, 7.68, 15.24], [0.04, 5.11, 15.24], [1.86, 2.54, 15.24], [2.0, 9.58, 15.24], [0.04, 7.07, 15.24], [1.76, 4.41, 15.24], [0.0, 2.08, 15.24], [2.8, 5.05, 16.84], [4.7, 2.63, 16.84], [2.83, 0.05, 16.84], [4.66, 7.6, 16.84], [4.79, 4.53, 16.84], [2.84, 2.01, 16.84], [4.55, 9.47, 16.84], [2.8, 7.13, 16.84], [0.0, 10.11, 18.44], [1.91, 7.68, 18.44], [0.04, 5.11, 18.44], [1.86, 2.54, 18.44], [2.0, 9.58, 18.44], [0.04, 7.07, 18.44], [1.76, 4.41, 18.44], [0.0, 2.08, 18.44], [2.79, 5.05, 20.05], [4.7, 2.63, 20.02], [2.84, 0.05, 20.03], [4.65, 7.6, 20.02], [4.79, 4.53, 20.05], [2.83, 2.01, 20.04], [4.56, 9.47, 20.06], [2.8, 7.12, 20.03], [5.58, 10.07, 21.67], [1.9, 7.66, 21.59], [0.03, 5.11, 21.64], [1.84, 2.56, 21.59], [1.99, 9.57, 21.63], [0.03, 7.07, 21.64], [1.76, 4.42, 21.71], [5.58, 2.08, 21.64], [2.77, 5.04, 23.34], [4.67, 2.61, 23.23], [2.82, 0.04, 23.21], [4.65, 7.6, 23.24], [4.76, 4.51, 23.24], [2.82, 2.01, 23.21], [4.53, 9.47, 23.34], [2.82, 7.1, 23.19], [5.53, 10.05, 24.98], [1.81, 7.7, 24.62], [5.58, 5.18, 24.81], [1.69, 2.59, 24.58], [1.9, 9.55, 24.78], [0.06, 7.08, 24.79], [1.67, 4.37, 25.0], [5.56, 2.0, 24.79], [2.72, 15.1, 7.03], [4.48, 12.82, 7.61], [3.01, 10.24, 7.48], [4.41, 17.77, 7.52], [4.64, 14.58, 7.32], [2.86, 12.04, 7.4], [4.55, 19.52, 7.11], [2.78, 17.04, 7.39], [0.03, 20.17, 8.71], [1.87, 17.71, 8.85], [5.57, 15.21, 8.81], [1.83, 12.66, 8.85], [2.01, 19.63, 8.85], [0.0, 17.17, 8.86], [1.73, 14.52, 8.73], [0.01, 12.14, 8.91], [2.77, 15.15, 10.39], [4.69, 12.73, 10.5], [2.84, 10.15, 10.45], [4.64, 17.71, 10.48], [4.78, 14.63, 10.45], [2.82, 12.12, 10.46], [4.58, 19.59, 10.39], [2.78, 17.23, 10.47], [0.0, 20.22, 12.04], [1.91, 17.79, 12.04], [0.04, 15.22, 12.04], [1.86, 12.66, 12.04], [2.0, 19.69, 12.04], [0.04, 17.18, 12.04], [1.76, 14.53, 12.04], [0.0, 12.19, 12.04], [2.8, 15.17, 13.64], [4.7, 12.74, 13.64], [2.83, 10.16, 13.64], [4.66, 17.71, 13.64], [4.79, 14.64, 13.64], [2.84, 12.12, 13.64], [4.55, 19.58, 13.64], [2.8, 17.25, 13.64], [0.0, 20.22, 15.24], [1.91, 17.79, 15.24], [0.04, 15.22, 15.24], [1.86, 12.66, 15.24], [2.0, 19.69, 15.24], [0.04, 17.18, 15.24], [1.76, 14.53, 15.24], [0.0, 12.19, 15.24], [2.8, 15.17, 16.84], [4.7, 12.74, 16.84], [2.83, 10.16, 16.84], [4.66, 17.71, 16.84], [4.79, 14.64, 16.84], [2.84, 12.12, 16.84], [4.55, 19.58, 16.84], [2.8, 17.25, 16.84], [0.0, 20.22, 18.44], [1.91, 17.79, 18.44], [0.04, 15.22, 18.44], [1.86, 12.66, 18.44], [2.0, 19.69, 18.44], [0.04, 17.18, 18.44], [1.76, 14.53, 18.44], [0.0, 12.19, 18.44], [2.79, 15.15, 20.06], [4.69, 12.73, 20.0], [2.83, 10.15, 20.03], [4.65, 17.72, 20.01], [4.78, 14.63, 20.04], [2.82, 12.13, 20.05], [4.56, 19.59, 20.07], [2.8, 17.23, 20.03], [0.0, 0.0, 21.67], [1.9, 17.78, 21.58], [0.04, 15.21, 21.61], [1.81, 12.66, 21.58], [1.99, 19.68, 21.63], [0.04, 17.17, 21.6], [1.77, 14.53, 21.75], [5.57, 12.15, 21.58], [2.81, 15.14, 23.4], [4.61, 12.65, 23.11], [2.79, 10.13, 23.23], [4.66, 17.72, 23.16], [4.78, 14.55, 23.21], [2.75, 12.1, 23.22], [4.55, 19.59, 23.33], [2.83, 17.2, 23.2], [5.57, 20.21, 24.97], [1.78, 17.85, 24.62], [0.14, 15.24, 24.68], [1.53, 12.64, 24.58], [1.92, 19.68, 24.76], [0.09, 17.11, 24.64], [1.8, 14.39, 25.14], [5.43, 12.06, 24.69], [0.2, 15.21, 36.17], [3.0, 13.19, 34.3], [0.2, 15.21, 32.36], [3.05, 13.14, 30.37], [1.36, 14.97, 27.46], [4.04, 13.21, 26.16], [0.2, 19.25, 36.17], [3.0, 17.23, 34.3], [0.2, 19.26, 32.36], [3.0, 17.25, 30.3], [0.14, 19.41, 28.86], [4.36, 17.11, 26.53], [0.2, 3.08, 36.17], [3.0, 1.05, 34.3], [0.2, 3.08, 32.36], [2.95, 1.28, 30.36], [5.46, 2.8, 27.08], [2.73, 0.11, 26.79], [0.2, 7.12, 36.17], [3.0, 5.1, 34.3], [0.2, 7.12, 32.36], [2.99, 5.13, 30.41], [5.45, 7.22, 27.24], [2.72, 5.06, 26.8], [0.2, 11.16, 36.17], [3.0, 9.14, 34.3], [0.2, 11.17, 32.36], [2.97, 9.03, 30.44], [0.17, 11.18, 28.7], [2.72, 9.71, 26.87]], "relaxed_positions_A": [[2.72, 4.99, 7.03], [4.48, 2.71, 7.61], [3.01, 0.13, 7.48], [4.41, 7.66, 7.52], [4.64, 4.47, 7.32], [2.86, 1.93, 7.4], [4.55, 9.41, 7.11], [2.78, 6.93, 7.39], [0.03, 10.06, 8.71], [1.87, 7.6, 8.85], [5.57, 5.1, 8.81], [1.83, 2.55, 8.85], [2.0, 9.51, 8.85], [0.0, 7.06, 8.86], [1.73, 4.41, 8.73], [0.01, 2.03, 8.91], [2.77, 5.04, 10.39], [4.69, 2.62, 10.5], [2.84, 0.04, 10.45], [4.64, 7.6, 10.48], [4.78, 4.52, 10.45], [2.82, 2.01, 10.46], [4.58, 9.48, 10.39], [2.78, 7.12, 10.47], [0.0, 10.11, 12.04], [1.91, 7.68, 12.04], [0.04, 5.11, 12.04], [1.86, 2.54, 12.04], [2.0, 9.58, 12.04], [0.04, 7.07, 12.04], [1.76, 4.41, 12.04], [0.0, 2.08, 12.04], [2.8, 5.05, 13.64], [4.7, 2.63, 13.64], [2.83, 0.05, 13.64], [4.66, 7.6, 13.64], [4.79, 4.53, 13.64], [2.84, 2.01, 13.64], [4.55, 9.47, 13.64], [2.8, 7.13, 13.64], [0.0, 10.11, 15.24], [1.91, 7.68, 15.24], [0.04, 5.11, 15.24], [1.86, 2.54, 15.24], [2.0, 9.58, 15.24], [0.04, 7.07, 15.24], [1.76, 4.41, 15.24], [0.0, 2.08, 15.24], [2.8, 5.05, 16.84], [4.7, 2.63, 16.84], [2.83, 0.05, 16.84], [4.66, 7.6, 16.84], [4.79, 4.53, 16.84], [2.84, 2.01, 16.84], [4.55, 9.47, 16.84], [2.8, 7.13, 16.84], [0.0, 10.11, 18.44], [1.91, 7.68, 18.44], [0.04, 5.11, 18.44], [1.86, 2.54, 18.44], [2.0, 9.58, 18.44], [0.04, 7.07, 18.44], [1.76, 4.41, 18.44], [0.0, 2.08, 18.44], [2.79, 5.03, 20.08], [4.7, 2.62, 20.04], [2.83, 0.05, 20.04], [4.66, 7.6, 20.04], [4.79, 4.52, 20.05], [2.83, 2.02, 20.04], [4.57, 9.48, 20.06], [2.8, 7.11, 20.03], [5.59, 10.08, 21.7], [1.9, 7.65, 21.61], [0.02, 5.1, 21.65], [1.83, 2.55, 21.62], [1.99, 9.56, 21.62], [0.03, 7.06, 21.63], [1.76, 4.42, 21.72], [5.58, 2.06, 21.63], [2.76, 5.01, 23.4], [4.66, 2.58, 23.23], [2.79, 0.03, 23.24], [4.66, 7.58, 23.24], [4.75, 4.49, 23.24], [2.8, 1.99, 23.22], [4.53, 9.45, 23.32], [2.81, 7.08, 23.19], [5.52, 10.02, 24.98], [1.84, 7.69, 24.68], [5.55, 5.14, 24.83], [1.7, 2.51, 24.65], [1.91, 9.55, 24.78], [0.08, 7.05, 24.77], [1.65, 4.32, 25.02], [5.55, 1.94, 24.76], [2.72, 15.1, 7.03], [4.48, 12.82, 7.61], [3.01, 10.24, 7.48], [4.41, 17.77, 7.52], [4.64, 14.58, 7.32], [2.86, 12.04, 7.4], [4.55, 19.52, 7.11], [2.78, 17.04, 7.39], [0.03, 20.17, 8.71], [1.87, 17.71, 8.85], [5.57, 15.21, 8.81], [1.83, 12.66, 8.85], [2.01, 19.63, 8.85], [0.0, 17.17, 8.86], [1.73, 14.52, 8.73], [0.01, 12.14, 8.91], [2.77, 15.15, 10.39], [4.69, 12.73, 10.5], [2.84, 10.15, 10.45], [4.64, 17.71, 10.48], [4.78, 14.63, 10.45], [2.82, 12.12, 10.46], [4.58, 19.59, 10.39], [2.78, 17.23, 10.47], [0.0, 20.22, 12.04], [1.91, 17.79, 12.04], [0.04, 15.22, 12.04], [1.86, 12.66, 12.04], [2.0, 19.69, 12.04], [0.04, 17.18, 12.04], [1.76, 14.53, 12.04], [0.0, 12.19, 12.04], [2.8, 15.17, 13.64], [4.7, 12.74, 13.64], [2.83, 10.16, 13.64], [4.66, 17.71, 13.64], [4.79, 14.64, 13.64], [2.84, 12.12, 13.64], [4.55, 19.58, 13.64], [2.8, 17.25, 13.64], [0.0, 20.22, 15.24], [1.91, 17.79, 15.24], [0.04, 15.22, 15.24], [1.86, 12.66, 15.24], [2.0, 19.69, 15.24], [0.04, 17.18, 15.24], [1.76, 14.53, 15.24], [0.0, 12.19, 15.24], [2.8, 15.17, 16.84], [4.7, 12.74, 16.84], [2.83, 10.16, 16.84], [4.66, 17.71, 16.84], [4.79, 14.64, 16.84], [2.84, 12.12, 16.84], [4.55, 19.58, 16.84], [2.8, 17.25, 16.84], [0.0, 20.22, 18.44], [1.91, 17.79, 18.44], [0.04, 15.22, 18.44], [1.86, 12.66, 18.44], [2.0, 19.69, 18.44], [0.04, 17.18, 18.44], [1.76, 14.53, 18.44], [0.0, 12.19, 18.44], [2.79, 15.15, 20.08], [4.69, 12.73, 20.02], [2.83, 10.16, 20.04], [4.65, 17.72, 20.03], [4.78, 14.63, 20.03], [2.83, 12.13, 20.04], [4.56, 19.6, 20.06], [2.8, 17.23, 20.02], [-0.01, -0.02, 21.7], [1.89, 17.77, 21.6], [0.02, 15.22, 21.62], [1.83, 12.66, 21.61], [1.99, 19.68, 21.62], [0.03, 17.18, 21.61], [1.75, 14.54, 21.72], [5.58, 12.16, 21.59], [2.75, 15.12, 23.4], [4.66, 12.68, 23.18], [2.8, 10.14, 23.24], [4.64, 17.7, 23.2], [4.73, 14.59, 23.18], [2.8, 12.1, 23.2], [4.52, 19.57, 23.32], [2.81, 17.19, 23.18], [5.51, 20.14, 24.99], [1.83, 17.79, 24.68], [-0.03, 15.25, 24.71], [1.72, 12.59, 24.67], [1.89, 19.66, 24.77], [0.07, 17.14, 24.7], [1.62, 14.41, 25.0], [5.56, 12.02, 24.68], [-0.11, 15.22, 36.4], [2.69, 13.2, 34.53], [-0.1, 15.23, 32.59], [2.7, 12.99, 30.4], [2.29, 15.03, 27.01], [5.04, 12.9, 26.72], [-0.11, 19.27, 36.4], [2.69, 17.25, 34.53], [-0.1, 19.27, 32.59], [2.64, 17.37, 30.41], [-0.16, 19.85, 29.17], [5.0, 17.21, 26.9], [-0.11, 3.09, 36.4], [2.69, 1.07, 34.53], [-0.1, 3.09, 32.59], [2.66, 1.39, 30.62], [5.27, 2.7, 26.98], [2.56, -0.24, 26.93], [-0.11, 7.13, 36.4], [2.69, 5.11, 34.53], [-0.1, 7.14, 32.59], [2.77, 5.15, 30.64], [5.23, 7.2, 27.12], [2.54, 4.94, 26.92], [-0.11, 11.18, 36.4], [2.69, 9.16, 34.53], [-0.1, 11.18, 32.59], [2.7, 8.87, 30.77], [-0.11, 10.45, 29.16], [2.58, 9.93, 26.93]], "largest_force_eV_per_A": 0.071}, "notes_on_the_results": {"warnings": ["The joined cell has rearranged, moving an atom of Ca in Ca by 2.9 Å, and another search could end elsewhere.", "In the joined cell, through much of the slab of Ca, some distances between neighbours have changed by about 0.4 Å beyond any strain, so it may no longer have the structure that is named."]}, "run_times": ["structure search with the learned potential PET-MAD and D3 (222 atoms): 581 s on 16 vCPUs (AMD EPYC).", "r²SCAN+rVV10 potentials and edges of a bulk crystal in our DFT code (8 atoms): 4 s on 16 vCPUs (AMD EPYC).", "HSE06 band edges of a bulk crystal in our DFT code (8 atoms): 8 s on 16 vCPUs (AMD EPYC).", "r²SCAN+rVV10 relaxation of a slab in our DFT code, 2 runs (192 to 222 atoms): 374 to 1,616 s each on 16 vCPUs (AMD EPYC, Intel Xeon).", "r²SCAN+rVV10 single point of a slab in our DFT code, 2 runs (192 to 222 atoms): 126 to 348 s each on 16 vCPUs (AMD EPYC, Intel Xeon).", "r²SCAN+rVV10 relaxation of a slab in our DFT code (30 atoms): 182 s on 16 vCPUs (Intel Xeon).", "r²SCAN+rVV10 single point of a slab in our DFT code (30 atoms): 100 s on 16 vCPUs (AMD EPYC)."]}